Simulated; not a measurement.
{"series": "On oxides, a metal atom takes 3 Cl and then 1 py", "what_changes": "the surface", "about": "These values are gathered from the members' own records, and the series may have further members that aren't given here. A pair of members is compared in the methods that have both. The methods disagree on it if two put it in opposite orders, each by more than any stated margin, and it's otherwise too close to tell if one is within that margin. Signs are counted likewise. A percentage is null where the mean size is within the margin. Agreement between methods doesn't show that they're right.", "quantities": [{"quantity": "the energy to take up the last ligand, in eV", "methods_and_checks": ["A model of a step in thermal atomic layer etching. Materials and reagents are varied systematically, so this pair needn't be a known or workable etch. Each value is the energy of its equation's right side less the left, so a large positive one is a very unfavourable step. What isn't in square brackets is a gas. Each gas is the one written molecule, though some would condense or form dimers, as those of Al and Ga do strongly. Plane-wave PAW DFT, with no zero-point terms. Learned potentials proposed the structures, r²SCAN+rVV10 converged them, and any other method is a single point on those. RPBE has no dispersion term, so can put a state that dispersion binds, as it does a large adsorbed molecule, far too high. This sort of step hasn't been checked against measurements on surfaces. With two or more ligands on the atom, one search alone can miss a far lower form. "], "members": [{"member": "bare amorphous Al₂O₃", "note": "[Al with 3 Cl, 3 H] + pyridine → [Al with 3 Cl and 1 py, 3 H]. With 3 Cl, 1 proton lies under the surface, and no way there was calculated. So that state's energy isn't that of binding on top. With 3 Cl, 1 of the surface's own O has changed site. That state's energy includes this, on which the methods can differ much. With 3 Cl, the Al atom has moved 2.4 Å from its site. With 3 Cl and 1 py, 1 proton lies under the surface, and no way there was calculated. So that state's energy isn't that of binding on top. With 3 Cl and 1 py, 1 of the surface's own O has changed site. That state's energy includes this, on which the methods can differ much. With 3 Cl and 1 py, the Al atom has moved 3.2 Å from its site, and is already partly removed. py is pyridine. By a learned potential, the surface with 3 Cl on its Al atom and 3 H on its O atoms is metastable by about 0.7 eV. Its own record lists a doubt.", "r²SCAN+rVV10": -1.14, "HSE06-D3(BJ)": -1.13, "rev-vdW-DF2": -1.16, "RPBE": -0.57, "ωB97M-V": -1.17}, {"member": "bare bixbyite In₂O₃(111)", "note": "[In with 3 Cl, 3 H] + pyridine → [In with 3 Cl and 1 py, 3 H]. With 3 Cl, 3 of the surface's own O have changed site. That state's energy includes this, on which the methods can differ much. With 3 Cl, a ligand is mainly bonded to a neighbouring In atom. With 3 Cl and 1 py, 1 Cl lies under the surface, and no way there was calculated. So that state's energy isn't that of binding on top. With 3 Cl and 1 py, 2 of the surface's own O have changed site. That state's energy includes this, on which the methods can differ much. py is pyridine. By a learned potential, the surface with 3 Cl on its In atom and 3 H on its O atoms is metastable by about 1.0 eV.", "r²SCAN+rVV10": -1.11, "HSE06-D3(BJ)": -1.15, "rev-vdW-DF2": -1.08, "RPBE": -0.54, "ωB97M-V": -1.24}, {"member": "bare bixbyite Y₂O₃(111)", "note": "[Y with 3 Cl, 3 H] + pyridine → [Y with 3 Cl and 1 py, 3 H]. With 3 Cl, 3 of the surface's own O have changed site. That state's energy includes this, on which the methods can differ much. With 3 Cl and 1 py, 1 Cl lies under the surface, and no way there was calculated. So that state's energy isn't that of binding on top. With 3 Cl and 1 py, 2 of the surface's own O have changed site. That state's energy includes this, on which the methods can differ much. py is pyridine. By a learned potential, the surface with 3 Cl and 1 py on its Y atom and 3 H on its O atoms is metastable by about 0.9 eV.", "r²SCAN+rVV10": -0.41, "HSE06-D3(BJ)": -0.42, "rev-vdW-DF2": -0.44, "RPBE": -0.12, "ωB97M-V": -0.57}, {"member": "bare hexagonal La₂O₃(0001)", "note": "[La with 3 Cl, 3 H] + pyridine → [La with 3 Cl and 1 py, 3 H]. With 3 Cl, 1 of the surface's own O has changed site. That state's energy includes this, on which the methods can differ much. With 3 Cl and 1 py, a ligand is mainly bonded to a neighbouring La atom. py is pyridine. By a learned potential, the surface with 3 Cl and 1 py on its La atom and 3 H on its O atoms is metastable by about 0.5 eV. Its own record lists a doubt.", "r²SCAN+rVV10": -0.63, "HSE06-D3(BJ)": -0.58, "rev-vdW-DF2": -0.57, "RPBE": -0.03, "ωB97M-V": -0.56}, {"member": "bare α-Al₂O₃(0001)", "note": "[Al with 3 Cl, 3 H] + pyridine → [Al with 3 Cl and 1 py, 3 H]. With 3 Cl, the Al atom has moved 5.6 Å from its site. With 3 Cl and 1 py, the Al atom has moved 4.6 Å from its site, and is already partly removed. With 3 Cl and 1 py, a ligand is mainly bonded to a neighbouring Al atom. In r²SCAN+rVV10 the last py's uptake costs energy. Only forms that hold it on this Al atom were counted, so that state may be a forced one, whose energy includes the cost of opening the site, or a lower form was missed. The bonds that tie the atom to the surface fall from 3 to 1. py is pyridine. By a learned potential, the surface with 3 Cl and 1 py on its Al atom and 3 H on its O atoms is metastable by about 3.0 eV.", "r²SCAN+rVV10": 1.11, "HSE06-D3(BJ)": 1.04, "rev-vdW-DF2": 1.1, "RPBE": 1.7, "ωB97M-V": 1.09}, {"member": "bare β-Ga₂O₃(010)", "note": "[Ga with 3 Cl, 3 H] + pyridine → [Ga with 3 Cl and 1 py, 3 H]. With 3 Cl, 1 of the surface's own O has changed site. That state's energy includes this, on which the methods can differ much. With 3 Cl, the Ga atom has moved 3.7 Å from its site, and is already partly removed. With 3 Cl and 1 py, 2 of the surface's own O have changed site. That state's energy includes this, on which the methods can differ much. With 3 Cl and 1 py, the Ga atom has moved 4.3 Å from its site, and is already partly removed. With 3 Cl and 1 py, a ligand is mainly bonded to a neighbouring Ga atom. py is pyridine. By a learned potential, the surface with 3 Cl and 1 py on its Ga atom and 3 H on its O atoms is metastable by about 1.1 eV. The whole face can rebuild to a lower form.", "r²SCAN+rVV10": -0.91, "HSE06-D3(BJ)": -0.86, "rev-vdW-DF2": -0.82, "RPBE": -0.16, "ωB97M-V": -0.95}], "agreement": {"margin": 0.03, "all methods but RPBE": {"on_each_member's_sign": {"agree": 6, "disagree": 0}, "on_each_pair's_order": {"agree": 13, "disagree": 1, "too_close_to_tell": 1}}, "all methods": {"on_each_member's_sign": {"agree": 5, "disagree": 0, "too_close_to_tell": 1}, "on_each_pair's_order": {"agree": 13, "disagree": 2}}, "HSE06-D3(BJ) against r²SCAN+rVV10": {"on_each_member's_sign": {"agree": 6, "disagree": 0}, "on_each_pair's_order": {"agree": 14, "disagree": 0, "too_close_to_tell": 1}, "mean_difference": -0.00167, "mean_absolute_difference_as_percent_of_the_mean_size": 4.3, "mean_absolute_difference_in_changes_between_members_as_percent_of_their_mean_size": 6.5}, "rev-vdW-DF2 against r²SCAN+rVV10": {"on_each_member's_sign": {"agree": 6, "disagree": 0}, "on_each_pair's_order": {"agree": 14, "disagree": 0, "too_close_to_tell": 1}, "mean_difference": 0.02, "mean_absolute_difference_as_percent_of_the_mean_size": 4.5, "mean_absolute_difference_in_changes_between_members_as_percent_of_their_mean_size": 6.5}, "ωB97M-V against r²SCAN+rVV10": {"on_each_member's_sign": {"agree": 6, "disagree": 0}, "on_each_pair's_order": {"agree": 13, "disagree": 0, "too_close_to_tell": 2}, "mean_difference": -0.0517, "mean_absolute_difference_as_percent_of_the_mean_size": 8.5, "mean_absolute_difference_in_changes_between_members_as_percent_of_their_mean_size": 10.9}, "RPBE against r²SCAN+rVV10": {"on_each_member's_sign": {"agree": 5, "disagree": 0, "too_close_to_tell": 1}, "on_each_pair's_order": {"agree": 13, "disagree": 1, "too_close_to_tell": 1}, "mean_difference": 0.562, "mean_absolute_difference_as_percent_of_the_mean_size": 63.5, "mean_absolute_difference_in_changes_between_members_as_percent_of_their_mean_size": 17.7}}}, {"quantity": "the energy for the atom to leave with its ligands, in eV", "methods_and_checks": ["A model of a step in thermal atomic layer etching. Materials and reagents are varied systematically, so this pair needn't be a known or workable etch. Each value is the energy of its equation's right side less the left, so a large positive one is a very unfavourable step. What isn't in square brackets is a gas. Each gas is the one written molecule, though some would condense or form dimers, as those of Al and Ga do strongly. Plane-wave PAW DFT, with no zero-point terms. Learned potentials proposed the structures, r²SCAN+rVV10 converged them, and any other method is a single point on those. RPBE has no dispersion term, so can put a state that dispersion binds, as it does a large adsorbed molecule, far too high. This sort of step hasn't been checked against measurements on surfaces. With two or more ligands on the atom, one search alone can miss a far lower form. "], "members": [{"member": "bare amorphous Al₂O₃", "note": "[Al with 3 Cl and 1 py, 3 H] → [vacancy, 3 H] + AlCl₃(py). With 3 Cl and 1 py, 1 proton lies under the surface, and no way there was calculated. So that state's energy isn't that of binding on top. With 3 Cl and 1 py, 1 of the surface's own O has changed site. That state's energy includes this, on which the methods can differ much. With 3 Cl and 1 py, the Al atom has moved 3.2 Å from its site, and is already partly removed. Around the vacancy, 1 of the surface's own O has changed site. That state's energy includes this, on which the methods can differ much. By a learned potential, the surface with 3 Cl and 1 py on its Al atom and 3 H on its O atoms is metastable by about 0.4 eV. Its own record lists a doubt.", "r²SCAN+rVV10": 2.57, "HSE06-D3(BJ)": 2.66, "rev-vdW-DF2": 2.41, "RPBE": 1.01, "ωB97M-V": 2.72}, {"member": "bare bixbyite In₂O₃(111)", "note": "[In with 3 Cl and 1 py, 3 H] → [vacancy, 3 H] + InCl₃(py). With 3 Cl and 1 py, 1 Cl lies under the surface, and no way there was calculated. So that state's energy isn't that of binding on top. With 3 Cl and 1 py, 2 of the surface's own O have changed site. That state's energy includes this, on which the methods can differ much. By a learned potential, the surface with 3 Cl and 1 py on its In atom and 3 H on its O atoms is metastable by about 0.5 eV.", "r²SCAN+rVV10": 3.57, "HSE06-D3(BJ)": 3.46, "rev-vdW-DF2": 2.8, "RPBE": 0.69, "ωB97M-V": 3.73}, {"member": "bare bixbyite Y₂O₃(111)", "note": "[Y with 3 Cl and 1 py, 3 H] → [vacancy, 3 H] + YCl₃(py). With 3 Cl and 1 py, 1 Cl lies under the surface, and no way there was calculated. So that state's energy isn't that of binding on top. With 3 Cl and 1 py, 2 of the surface's own O have changed site. That state's energy includes this, on which the methods can differ much. By a learned potential, the surface with 3 Cl and 1 py on its Y atom and 3 H on its O atoms is metastable by about 0.9 eV.", "r²SCAN+rVV10": 6.59, "HSE06-D3(BJ)": 6.71, "rev-vdW-DF2": 5.91, "RPBE": 3.75, "ωB97M-V": 7.0}, {"member": "bare hexagonal La₂O₃(0001)", "note": "[La with 3 Cl and 1 py, 3 H] → [vacancy, 3 H] + LaCl₃(py). With 3 Cl and 1 py, a ligand is mainly bonded to a neighbouring La atom. By a learned potential, the surface with 3 Cl and 1 py on its La atom and 3 H on its O atoms is metastable by about 0.5 eV. Its own record lists a doubt.", "r²SCAN+rVV10": 4.72, "HSE06-D3(BJ)": 5.13, "rev-vdW-DF2": 4.05, "RPBE": 1.55, "ωB97M-V": 4.8}, {"member": "bare α-Al₂O₃(0001)", "note": "[Al with 3 Cl and 1 py, 3 H] → [vacancy, 3 H] + AlCl₃(py). With 3 Cl and 1 py, the Al atom has moved 4.6 Å from its site, and is already partly removed. With 3 Cl and 1 py, a ligand is mainly bonded to a neighbouring Al atom. In r²SCAN+rVV10 the last py's uptake costs energy. Only forms that hold it on this Al atom were counted, so that state may be a forced one, whose energy includes the cost of opening the site, or a lower form was missed. The bonds that tie the atom to the surface fall from 3 to 1. By a learned potential, the surface with 3 Cl and 1 py on its Al atom and 3 H on its O atoms is metastable by about 3.0 eV.", "r²SCAN+rVV10": 2.69, "HSE06-D3(BJ)": 2.97, "rev-vdW-DF2": 2.44, "RPBE": 1.04, "ωB97M-V": 2.72}, {"member": "bare β-Ga₂O₃(010)", "note": "[Ga with 3 Cl and 1 py, 3 H] → [vacancy, 3 H] + GaCl₃(py). With 3 Cl and 1 py, 2 of the surface's own O have changed site. That state's energy includes this, on which the methods can differ much. With 3 Cl and 1 py, the Ga atom has moved 4.3 Å from its site, and is already partly removed. With 3 Cl and 1 py, a ligand is mainly bonded to a neighbouring Ga atom. Around the vacancy, 1 of the surface's own O has changed site. That state's energy includes this, on which the methods can differ much. By a learned potential, the surface with 3 Cl and 1 py on its Ga atom and 3 H on its O atoms is metastable by about 1.1 eV. The whole face can rebuild to a lower form.", "r²SCAN+rVV10": 3.13, "HSE06-D3(BJ)": 3.12, "rev-vdW-DF2": 2.55, "RPBE": 0.84, "ωB97M-V": 3.1}], "agreement": {"margin": 0.03, "all methods but RPBE": {"on_each_member's_sign": {"agree": 6, "disagree": 0}, "on_each_pair's_order": {"agree": 14, "disagree": 0, "too_close_to_tell": 1}}, "all methods": {"on_each_member's_sign": {"agree": 6, "disagree": 0}, "on_each_pair's_order": {"agree": 9, "disagree": 5, "too_close_to_tell": 1}}, "HSE06-D3(BJ) against r²SCAN+rVV10": {"on_each_member's_sign": {"agree": 6, "disagree": 0}, "on_each_pair's_order": {"agree": 15, "disagree": 0}, "mean_difference": 0.13, "mean_absolute_difference_as_percent_of_the_mean_size": 4.4, "mean_absolute_difference_in_changes_between_members_as_percent_of_their_mean_size": 13.1}, "rev-vdW-DF2 against r²SCAN+rVV10": {"on_each_member's_sign": {"agree": 6, "disagree": 0}, "on_each_pair's_order": {"agree": 14, "disagree": 0, "too_close_to_tell": 1}, "mean_difference": -0.518, "mean_absolute_difference_as_percent_of_the_mean_size": 13.4, "mean_absolute_difference_in_changes_between_members_as_percent_of_their_mean_size": 16.6}, "ωB97M-V against r²SCAN+rVV10": {"on_each_member's_sign": {"agree": 6, "disagree": 0}, "on_each_pair's_order": {"agree": 14, "disagree": 0, "too_close_to_tell": 1}, "mean_difference": 0.133, "mean_absolute_difference_as_percent_of_the_mean_size": 3.7, "mean_absolute_difference_in_changes_between_members_as_percent_of_their_mean_size": 10.0}, "RPBE against r²SCAN+rVV10": {"on_each_member's_sign": {"agree": 6, "disagree": 0}, "on_each_pair's_order": {"agree": 9, "disagree": 5, "too_close_to_tell": 1}, "mean_difference": -2.4, "mean_absolute_difference_as_percent_of_the_mean_size": 61.8, "mean_absolute_difference_in_changes_between_members_as_percent_of_their_mean_size": 46.2}}}, {"quantity": "the energy of the whole removal from this site, in eV", "methods_and_checks": ["A model of a step in thermal atomic layer etching. Materials and reagents are varied systematically, so this pair needn't be a known or workable etch. Each value is the energy of its equation's right side less the left, so a large positive one is a very unfavourable step. What isn't in square brackets is a gas. Each gas is the one written molecule, though some would condense or form dimers, as those of Al and Ga do strongly. Plane-wave PAW DFT, with no zero-point terms. Learned potentials proposed the structures, r²SCAN+rVV10 converged them, and any other method is a single point on those. RPBE has no dispersion term, so can put a state that dispersion binds, as it does a large adsorbed molecule, far too high. This sort of step hasn't been checked against measurements on surfaces. With two or more ligands on the atom, one search alone can miss a far lower form. "], "members": [{"member": "bare amorphous Al₂O₃", "note": "[surface] + 3 HCl + pyridine → [vacancy, 3 H] + AlCl₃(py). Around the vacancy, 1 of the surface's own O has changed site. That state's energy includes this, on which the methods can differ much. Its own record lists a doubt.", "r²SCAN+rVV10": -3.95, "HSE06-D3(BJ)": -3.84, "rev-vdW-DF2": -3.61, "RPBE": -3.15, "ωB97M-V": -3.77}, {"member": "bare bixbyite In₂O₃(111)", "note": "[surface] + 3 HCl + pyridine → [vacancy, 3 H] + InCl₃(py).", "r²SCAN+rVV10": -2.79, "HSE06-D3(BJ)": -2.88, "rev-vdW-DF2": -2.59, "RPBE": -2.51, "ωB97M-V": -2.79}, {"member": "bare bixbyite Y₂O₃(111)", "note": "[surface] + 3 HCl + pyridine → [vacancy, 3 H] + YCl₃(py).", "r²SCAN+rVV10": -1.86, "HSE06-D3(BJ)": -1.84, "rev-vdW-DF2": -1.68, "RPBE": -1.95, "ωB97M-V": -1.73}, {"member": "bare hexagonal La₂O₃(0001)", "note": "[surface] + 3 HCl + pyridine → [vacancy, 3 H] + LaCl₃(py). Its own record lists a doubt.", "r²SCAN+rVV10": -2.39, "HSE06-D3(BJ)": -2.38, "rev-vdW-DF2": -2.19, "RPBE": -2.72, "ωB97M-V": -2.33}, {"member": "bare α-Al₂O₃(0001)", "note": "[surface] + 3 HCl + pyridine → [vacancy, 3 H] + AlCl₃(py).", "r²SCAN+rVV10": -3.23, "HSE06-D3(BJ)": -3.03, "rev-vdW-DF2": -2.91, "RPBE": -2.59, "ωB97M-V": -3.05}, {"member": "bare β-Ga₂O₃(010)", "note": "[surface] + 3 HCl + pyridine → [vacancy, 3 H] + GaCl₃(py). Around the vacancy, 1 of the surface's own O has changed site. That state's energy includes this, on which the methods can differ much. The whole face can rebuild to a lower form.", "r²SCAN+rVV10": -5.51, "HSE06-D3(BJ)": -5.53, "rev-vdW-DF2": -5.14, "RPBE": -4.98, "ωB97M-V": -5.43}], "agreement": {"margin": 0.03, "all methods but RPBE": {"on_each_member's_sign": {"agree": 6, "disagree": 0}, "on_each_pair's_order": {"agree": 15, "disagree": 0}}, "all methods": {"on_each_member's_sign": {"agree": 6, "disagree": 0}, "on_each_pair's_order": {"agree": 13, "disagree": 2}}, "HSE06-D3(BJ) against r²SCAN+rVV10": {"on_each_member's_sign": {"agree": 6, "disagree": 0}, "on_each_pair's_order": {"agree": 15, "disagree": 0}, "mean_difference": 0.0383, "mean_absolute_difference_as_percent_of_the_mean_size": 2.3, "mean_absolute_difference_in_changes_between_members_as_percent_of_their_mean_size": 7.9}, "rev-vdW-DF2 against r²SCAN+rVV10": {"on_each_member's_sign": {"agree": 6, "disagree": 0}, "on_each_pair's_order": {"agree": 15, "disagree": 0}, "mean_difference": 0.268, "mean_absolute_difference_as_percent_of_the_mean_size": 8.2, "mean_absolute_difference_in_changes_between_members_as_percent_of_their_mean_size": 6.4}, "ωB97M-V against r²SCAN+rVV10": {"on_each_member's_sign": {"agree": 6, "disagree": 0}, "on_each_pair's_order": {"agree": 15, "disagree": 0}, "mean_difference": 0.105, "mean_absolute_difference_as_percent_of_the_mean_size": 3.2, "mean_absolute_difference_in_changes_between_members_as_percent_of_their_mean_size": 5.6}, "RPBE against r²SCAN+rVV10": {"on_each_member's_sign": {"agree": 6, "disagree": 0}, "on_each_pair's_order": {"agree": 13, "disagree": 2}, "mean_difference": 0.305, "mean_absolute_difference_as_percent_of_the_mean_size": 13.5, "mean_absolute_difference_in_changes_between_members_as_percent_of_their_mean_size": 34.6}}}, {"quantity": "the energy of the whole removal from the bulk crystal, in eV", "methods_and_checks": ["A model of a step in thermal atomic layer etching. Materials and reagents are varied systematically, so this pair needn't be a known or workable etch. Each value is the energy of its equation's right side less the left, so a large positive one is a very unfavourable step. What isn't in square brackets is a gas. Each gas is the one written molecule, though some would condense or form dimers, as those of Al and Ga do strongly. Plane-wave PAW DFT, with no zero-point terms. Learned potentials proposed the structures, r²SCAN+rVV10 converged them, and any other method is a single point on those. RPBE has no dispersion term, so can put a state that dispersion binds, as it does a large adsorbed molecule, far too high. This sort of step hasn't been checked against measurements on surfaces. With two or more ligands on the atom, one search alone can miss a far lower form. "], "members": [{"member": "bare bixbyite In₂O₃(111)", "note": "[In's share of the crystal] + 3 HCl + pyridine → InCl₃(py) + 1.5 H₂O. It doesn't depend on the face.", "r²SCAN+rVV10": -1.55, "HSE06-D3(BJ)": -1.74, "rev-vdW-DF2": -1.67, "RPBE": -2.2, "ωB97M-V": -1.61}, {"member": "bare bixbyite Y₂O₃(111)", "note": "[Y's share of the crystal] + 3 HCl + pyridine → YCl₃(py) + 1.5 H₂O. It doesn't depend on the face.", "r²SCAN+rVV10": -0.45, "HSE06-D3(BJ)": -0.43, "rev-vdW-DF2": -0.44, "RPBE": -1.07, "ωB97M-V": -0.35}, {"member": "bare hexagonal La₂O₃(0001)", "note": "[La's share of the crystal] + 3 HCl + pyridine → LaCl₃(py) + 1.5 H₂O. It doesn't depend on the face. Its own record lists a doubt.", "r²SCAN+rVV10": -0.86, "HSE06-D3(BJ)": -0.8, "rev-vdW-DF2": -0.8, "RPBE": -1.62, "ωB97M-V": -0.76}, {"member": "bare α-Al₂O₃(0001)", "note": "[Al's share of the crystal] + 3 HCl + pyridine → AlCl₃(py) + 1.5 H₂O. It doesn't depend on the face.", "r²SCAN+rVV10": -0.3, "HSE06-D3(BJ)": -0.27, "rev-vdW-DF2": -0.34, "RPBE": -0.89, "ωB97M-V": -0.21}, {"member": "bare β-Ga₂O₃(010)", "note": "[Ga's share of the crystal] + 3 HCl + pyridine → GaCl₃(py) + 1.5 H₂O. It doesn't depend on the face.", "r²SCAN+rVV10": -1.53, "HSE06-D3(BJ)": -1.65, "rev-vdW-DF2": -1.62, "RPBE": -2.06, "ωB97M-V": -1.5}], "agreement": {"margin": 0.03, "all methods but RPBE": {"on_each_member's_sign": {"agree": 5, "disagree": 0}, "on_each_pair's_order": {"agree": 9, "disagree": 0, "too_close_to_tell": 1}}, "all methods": {"on_each_member's_sign": {"agree": 5, "disagree": 0}, "on_each_pair's_order": {"agree": 9, "disagree": 0, "too_close_to_tell": 1}}, "HSE06-D3(BJ) against r²SCAN+rVV10": {"on_each_member's_sign": {"agree": 5, "disagree": 0}, "on_each_pair's_order": {"agree": 9, "disagree": 0, "too_close_to_tell": 1}, "mean_difference": -0.04, "mean_absolute_difference_as_percent_of_the_mean_size": 9.0, "mean_absolute_difference_in_changes_between_members_as_percent_of_their_mean_size": 18.2}, "rev-vdW-DF2 against r²SCAN+rVV10": {"on_each_member's_sign": {"agree": 5, "disagree": 0}, "on_each_pair's_order": {"agree": 9, "disagree": 0, "too_close_to_tell": 1}, "mean_difference": -0.036, "mean_absolute_difference_as_percent_of_the_mean_size": 6.8, "mean_absolute_difference_in_changes_between_members_as_percent_of_their_mean_size": 12.8}, "ωB97M-V against r²SCAN+rVV10": {"on_each_member's_sign": {"agree": 5, "disagree": 0}, "on_each_pair's_order": {"agree": 9, "disagree": 0, "too_close_to_tell": 1}, "mean_difference": 0.052, "mean_absolute_difference_as_percent_of_the_mean_size": 8.1, "mean_absolute_difference_in_changes_between_members_as_percent_of_their_mean_size": 10.9}, "RPBE against r²SCAN+rVV10": {"on_each_member's_sign": {"agree": 5, "disagree": 0}, "on_each_pair's_order": {"agree": 9, "disagree": 0, "too_close_to_tell": 1}, "mean_difference": -0.63, "mean_absolute_difference_as_percent_of_the_mean_size": 67.2, "mean_absolute_difference_in_changes_between_members_as_percent_of_their_mean_size": 14.5}}}]}